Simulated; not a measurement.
{"formula": "Mg3Ta6O11", "space_group": "P-3m1", "property": "lattice thermal conductivity", "of": {"temperature_K": 300}, "method": {"name": "the phonons' Boltzmann equation with three-phonon, four-phonon and isotope scattering, and wave-like tunnelling between branches, on forces from r²SCAN", "program": "The DFT code, phono3py 4.13 and FourPhonon 1.3, with our own scripts for the force constants", "known_error": "In our test of r²SCAN near 300 K on 44 crystals that are bonded in three dimensions, it lay typically 13% above single crystals' measured values and 50% above polycrystals', and one in ten was off by a factor of 2."}, "notes": ["The crystal is taken as perfectly ordered, and any mixing of its elements on one kind of site, as in a solid solution, would usually lower the conductivity, and greatly if their masses differ widely.", "The conductivity is a mean over directions, for the perfect lattice as it is at 0 K, whether or not that survives to this temperature.", "The force constants were fitted to the forces in 70 randomly displaced supercells, with Born charges found by perturbation theory with r²SCAN.", "The strongest bonds set the cubic forces' share, which says little of a loosely held atom.", "The carriers' medians are weighted by the heat that each mode carries, and that of the free path needn't be the product of the other two. These medians follow whichever modes still carry the heat, so more scattering can raise them.", "Branches are counted from the lowest at each wavevector.", "The phonons' mesh has 343 wavevectors, and a listed mode's share of the heat is that of all its equivalent wavevectors together. The modes nearest Γ also stand for the longer waves that the mesh misses, so their shares, and those of the lowest frequencies, depend on the mesh.", "Tunnelling between branches is in the conductivity, and is left out of the shares of the heat and of the medians.", "The grains' walls are taken to scatter every phonon. The values by axis within one grain have the bulk crystal's tunnelling.", "Wavevectors q are in the reciprocal axes of the conventional cell.", "The values leave out spin–orbit coupling.", "The remaining notes are on the crystal's structure and ground state.", "With spin–orbit coupling a gap in r²SCAN is usually too narrow, so it needn't be nearer the real one than the gap without."], "structure": {"cell": {"a": 6.043, "c": 7.466}, "sites": [["Mg", "1a", 0, 0, 0], ["Mg", "2d", "1/3", "2/3", 0.0744], ["Ta", "6i", 0.1532, 0.8468, 0.6519], ["O", "2d", "1/3", "2/3", 0.8091], ["O", "3f", 0.5, 0, 0.5], ["O", "6i", 0.1563, 0.8437, 0.1725]], "relaxed_in": "r²SCAN", "starting_structure": "a guess, made by putting other elements into another crystal's structure, and relaxing or resizing it with learned potentials"}, "values": {"conductivity_W_per_m_K": 17, "conductivity_by_axis_W_per_m_K": {"a": 19, "b": 19, "c": 15}, "isotopically_pure_conductivity_W_per_m_K": 18, "conductivity_in_100_nm_grains_W_per_m_K": 6.9, "conductivity_by_axis_within_one_100_nm_grain_W_per_m_K": {"a": 8.1, "b": 8.1, "c": 4.5}, "frequency_below_which_heat_is_carried_in_100_nm_grains_cm-1": {"50%": 80, "90%": 229}, "percent_of_heat_by_the_lowest_three_branches_in_100_nm_grains": 74, "lattice_thermal_diffusivity_mm2_per_s": 6.4, "isochoric_heat_capacity_MJ_per_m3_K": 2.71, "heat_carriers": {"median_free_path_nm": 140, "median_speed_km_per_s": 3.1, "median_lifetime_ps": 48, "percent_of_heat_capacity_that_carries_half_the_heat": 0.49}, "frequency_below_which_heat_is_carried_cm-1": {"50%": 56, "90%": 120}, "percent_of_heat_by_frequency_cm-1": {"0 to 50": 36, "50 to 75": 32, "75 to 100": 16, "100 to 125": 6, "125 to 150": 1, "150 to 175": 1, "175 to 200": 2, "200 to 225": 1, "over 225": 4}, "percent_of_heat_by_branch": {"1": 26, "2": 34, "3": 30, "4": 1, "5": 0, "6": 2, "7 to 60": 8}, "modes_that_carry_the_most_heat": [{"branch": 3, "at": "q = (1/7, 0, 0)", "equivalent_wavevectors": 6, "frequency_cm-1": 56, "speed_km_per_s": 5.9, "lifetime_ps": 56, "percent_of_heat": 6.9}, {"branch": 2, "at": "q = (0, 1/7, 1/7)", "equivalent_wavevectors": 6, "frequency_cm-1": 38, "speed_km_per_s": 3.4, "lifetime_ps": 160, "percent_of_heat": 5.2}, {"branch": 2, "at": "q = (1/7, 0, 0)", "equivalent_wavevectors": 6, "frequency_cm-1": 31, "speed_km_per_s": 3.3, "lifetime_ps": 130, "percent_of_heat": 5.0}, {"branch": 1, "at": "q = (1/7, 0, 0)", "equivalent_wavevectors": 6, "frequency_cm-1": 28, "speed_km_per_s": 3.1, "lifetime_ps": 140, "percent_of_heat": 4.9}, {"branch": 3, "at": "q = (0, 0, 1/7)", "equivalent_wavevectors": 2, "frequency_cm-1": 38, "speed_km_per_s": 5.8, "lifetime_ps": 170, "percent_of_heat": 4.6}, {"branch": 3, "at": "q = (1/7, 0, 1/7)", "equivalent_wavevectors": 6, "frequency_cm-1": 63, "speed_km_per_s": 5.2, "lifetime_ps": 50, "percent_of_heat": 3.9}, {"branch": 1, "at": "q = (0, 1/7, 1/7)", "equivalent_wavevectors": 6, "frequency_cm-1": 37, "speed_km_per_s": 3.2, "lifetime_ps": 130, "percent_of_heat": 3.9}, {"branch": 2, "at": "q = (1/7, 0, 1/7)", "equivalent_wavevectors": 6, "frequency_cm-1": 38, "speed_km_per_s": 3.4, "lifetime_ps": 98, "percent_of_heat": 3.2}], "heat_capacity_weighted_anharmonic_linewidth_percent_of_frequency": 0.88, "cubic_forces_at_classical_thermal_displacements_percent_of_harmonic": 12, "four_phonon_percent_of_heat_carrying_phonons_scattering": 2, "tunnelling_percent_of_conductivity": 1}, "ground_state": {"method": "r²SCAN", "program": "dft", "energy_above_hull_meV_per_atom": 6, "magnetic_order": "none"}, "notes_on_the_results": {"notes": ["The conductivity would be 2% higher without four-phonon scattering, and unchanged in the relaxation-time approximation.", "Our own correction for the longest sound waves, which phono3py's mesh samples poorly, gives 18% of the conductivity.", "Tunnelling isn't calculated again for the mean values without four-phonon scattering, with one isotope of each element and in grains, but is held at 0.24 W/(m K).", "By the fitted force constants, the lowest optical mode at Γ is 116 cm⁻¹, moving the atoms mostly perpendicular to c, with 97% of its kinetic energy on Ta; and the lowest mode of the waves that double the cell, at A, is 48 cm⁻¹, moving the atoms mostly perpendicular to c, with 89% of its kinetic energy on Ta and 10% on O.", "A separate calculation of its harmonic spectrum, by frozen waves, found no imaginary mode at its own wavevectors.", "The remaining notes are on the crystal's structure and ground state.", "At its size, the gap in r²SCAN is typically 20 to 40% too narrow, by our tests, and can be under half the real one."]}, "run_times": {"this_property": ["Drawing of randomly displaced supercells: 2 s on 4 vCPUs (AMD EPYC).", "r²SCAN single point, 74 runs: from 10 s (60 atoms, 2×2×2 k-mesh) to 49 s (100 atoms, 18 k-points) on 16 vCPUs (AMD EPYC), summing to 27 min.", "r²SCAN DFPT permittivity and Born charges with their ground state (20 atoms, 5×5×5 k-mesh, further k-points of its own for the field's response): 20 s on 16 vCPUs (AMD EPYC).", "phono3py and FourPhonon, phonon Boltzmann transport with three-phonon scattering and randomly sampled four-phonon processes, after a fit of force constants to given forces (20 atoms, 343 three-phonon q-points): 2.7 min on 16 vCPUs (Intel Xeon).", "Together these used 8.1 vCPU-hours."]}}